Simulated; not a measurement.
{"series": "Adsorption of compounds of Ta on hydroxylated α-Al₂O₃(0001), with 15.3 bridging OH per nm²", "what_changes": "the ligands", "about": "These values are gathered from the members' own records, and the series may have further members that aren't given here. A pair of members is compared in the methods that have both. The methods disagree on it if two put it in opposite orders, each by more than any stated margin, and it's otherwise too close to tell if one is within that margin. Signs are counted likewise. A percentage is null where the mean size is within the margin. Agreement between methods doesn't show that they're right.", "quantities": [{"quantity": "adsorption energy, in eV", "methods_and_checks": ["Plane-wave PAW DFT, with one adsorbate in a periodic slab's cell. A learned potential proposed the poses, r²SCAN+rVV10 relaxed the best, and the other functionals took its lowest structure, which they relaxed again on metals and left as it was elsewhere, so another form may be lower in them. Each value is for the lowest structure found in which the adsorbate stays whole, counted from the clean slab and the free adsorbate, and is negative for binding. A member that reacted in every start, or in effect in its lowest structure, is missing. Reactions weren't searched for and no barrier was calculated, so a member with no remark on a lower product may be only metastable too. Members can also differ in their cell, as each one's coverage shows, and unlike surfaces in their slab's thickness and in how fully they're ended."], "members": [{"member": "TaF5", "note": "0.7 per nm²; Ta bonded to the surface's O at 2.10 Å, hydrogen-bonded, with 1 Al–O bond of the slab opened; counted from the monomer, though its vapour can be largely dimers; its class is unchecked against measurements", "r²SCAN+rVV10": -2.01, "rev-vdW-DF2": -1.73, "RPBE-D3": -1.66, "HSE06-D3": -2.03, "ωB97M-V": -2.03}, {"member": "TaCl5", "note": "0.7 per nm²; Ta bonded to the surface's O at 1.86 Å, hydrogen-bonded, with 1 Al–O and 1 O–H bonds of the slab opened; its class is unchecked against measurements", "r²SCAN+rVV10": -1.67, "rev-vdW-DF2": -1.56, "RPBE-D3": -1.56, "HSE06-D3": -1.94, "ωB97M-V": -1.7}, {"member": "TaBr5", "note": "0.7 per nm²; Ta bonded to the surface's O at 2.02 Å, hydrogen-bonded, with 1 Al–O bond of the slab opened; the search also met a lower product of a reaction, at -1.33 eV in r²SCAN+rVV10; its class is unchecked against measurements", "r²SCAN+rVV10": -1.22, "rev-vdW-DF2": -1.04, "RPBE-D3": -1.16, "HSE06-D3": -1.57, "ωB97M-V": -1.3}, {"member": "TaI5", "note": "0.7 per nm²; Ta bonded to the surface's O at 1.82 Å, hydrogen-bonded, with 1 Al–O and 1 O–H bonds of the slab opened; its class is unchecked against measurements", "r²SCAN+rVV10": -1.53, "rev-vdW-DF2": -1.4, "RPBE-D3": -1.54, "HSE06-D3": -2.12, "ωB97M-V": -1.77}, {"member": "Ta(OMe)5", "note": "0.7 per nm²; Ta bonded to the surface's O at 2.18 Å, hydrogen-bonded; counted from the monomer, though its vapour can be largely dimers; its class is unchecked against measurements", "r²SCAN+rVV10": -1.83, "rev-vdW-DF2": -1.61, "RPBE-D3": -1.64, "HSE06-D3": -1.9, "ωB97M-V": -1.88}, {"member": "Ta(OEt)5", "note": "0.7 per nm²; Ta bonded to the surface's O at 2.18 Å, hydrogen-bonded; counted from the monomer, though its vapour can be largely dimers; its class is unchecked against measurements", "r²SCAN+rVV10": -2.05, "rev-vdW-DF2": -1.79, "RPBE-D3": -1.92, "HSE06-D3": -2.17, "ωB97M-V": -2.18}, {"member": "Ta(NtBu)(NMe2)3", "note": "0.7 per nm²; Ta bonded to the surface's O at 2.60 Å, hydrogen-bonded; its class is unchecked against measurements", "r²SCAN+rVV10": -1.14, "rev-vdW-DF2": -0.89, "RPBE-D3": -1.18, "HSE06-D3": -1.24, "ωB97M-V": -1.23}, {"member": "Ta(NMe2)5", "note": "0.7 per nm²; no bond to the surface; its class is unchecked against measurements", "r²SCAN+rVV10": -0.9, "rev-vdW-DF2": -0.76, "RPBE-D3": -0.95, "HSE06-D3": -1.04, "ωB97M-V": -0.99}, {"member": "Ta(NtBu)(NEtMe)3", "note": "0.7 per nm²; hydrogen-bonded; its class is unchecked against measurements", "r²SCAN+rVV10": -1.14, "rev-vdW-DF2": -0.97, "RPBE-D3": -1.25, "HSE06-D3": -1.33, "ωB97M-V": -1.26}, {"member": "Ta(NtBu)(NEt2)3", "note": "0.7 per nm²; no bond to the surface; its class is unchecked against measurements", "r²SCAN+rVV10": -1.25, "rev-vdW-DF2": -1.05, "RPBE-D3": -1.32, "HSE06-D3": -1.41, "ωB97M-V": -1.38}], "agreement": {"margin": 0.05, "all methods": {"on_each_member's_sign": {"agree": 10, "disagree": 0}, "on_each_pair's_order": {"agree": 34, "disagree": 5, "too_close_to_tell": 6}}, "rev-vdW-DF2 against r²SCAN+rVV10": {"on_each_member's_sign": {"agree": 10, "disagree": 0}, "on_each_pair's_order": {"agree": 41, "disagree": 0, "too_close_to_tell": 4}, "mean_difference": 0.194, "mean_absolute_difference_as_percent_of_the_mean_size": 13.2, "mean_absolute_difference_in_changes_between_members_as_percent_of_their_mean_size": 14.7}, "RPBE-D3 against r²SCAN+rVV10": {"on_each_member's_sign": {"agree": 10, "disagree": 0}, "on_each_pair's_order": {"agree": 38, "disagree": 1, "too_close_to_tell": 6}, "mean_difference": 0.056, "mean_absolute_difference_as_percent_of_the_mean_size": 7.6, "mean_absolute_difference_in_changes_between_members_as_percent_of_their_mean_size": 34.3}, "HSE06-D3 against r²SCAN+rVV10": {"on_each_member's_sign": {"agree": 10, "disagree": 0}, "on_each_pair's_order": {"agree": 37, "disagree": 3, "too_close_to_tell": 5}, "mean_difference": -0.201, "mean_absolute_difference_as_percent_of_the_mean_size": 13.6, "mean_absolute_difference_in_changes_between_members_as_percent_of_their_mean_size": 38.0}, "ωB97M-V against r²SCAN+rVV10": {"on_each_member's_sign": {"agree": 10, "disagree": 0}, "on_each_pair's_order": {"agree": 40, "disagree": 1, "too_close_to_tell": 4}, "mean_difference": -0.098, "mean_absolute_difference_as_percent_of_the_mean_size": 6.6, "mean_absolute_difference_in_changes_between_members_as_percent_of_their_mean_size": 14.9}}}]}